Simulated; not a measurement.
{"formula": "RbCu2Sc3Te6", "space_group": "C2/m", "property": "Bader charges", "method": {"name": "r²SCAN+rVV10, with Bader's analysis of the density", "program": "our DFT code", "known_error": "In our tests on over 100 crystals, our DFT code's and VASP's mean charges of an element differed by 0.01 e in the median, and by about 0.3 e at most, in perchlorates, where our DFT code's match a calculation with all the electrons."}, "notes": ["Sites are numbered by element in the order of the structure's list, and are given only where an element's atoms differ by 0.05 e or more.", "A Bader charge is not an oxidation state: in a salt it's usually smaller, and in an alloy it also counts how the atoms share the space.", "Our own script averages the atoms' charges, and gives any maximum of the density on a bond between two like atoms of a non-metal or metalloid to those atoms.", "The values leave out spin–orbit coupling.", "The remaining notes are on the crystal's structure and ground state.", "r²SCAN+rVV10 puts Cu's and Ag's filled d levels too high, so such a compound's gap is typically 0.6 to 1.1 eV too narrow, and can close.", "With spin–orbit coupling a gap in r²SCAN+rVV10 is usually too narrow, so it needn't be nearer the real one than the gap without."], "structure": {"cell": {"a": 17.707, "b": 4.131, "c": 10.283, "beta": 113.95}, "sites": [["Rb", "2a", 0, 0, 0], ["Cu", "4i", 0.2726, 0, 0.0824], ["Sc", "2c", 0, 0, 0.5], ["Sc", "4i", 0.2873, 0, 0.364], ["Te", "4i", 0.1396, 0, 0.422], ["Te", "4i", 0.3019, 0, 0.8553], ["Te", "4i", 0.4259, 0, 0.2837]], "relaxed_in": "r²SCAN+rVV10", "starting_structure": "a guess, made by putting other elements into another crystal's structure, and relaxing or resizing it with learned potentials"}, "values": {"mean_charges_e": {"Rb": 0.83, "Cu": 0.13, "Sc": 1.67, "Te": -1.02}, "charges_of_unlike_sites_e": {"Te1": -1.19, "Te2": -0.82, "Te3": -1.05}, "mean_basin_volumes_Å3": {"Rb": 31.6, "Cu": 15.0, "Sc": 11.6, "Te": 41.2}}, "ground_state": {"method": "r²SCAN+rVV10", "program": "our DFT code", "energy_above_hull_meV_per_atom": 0, "magnetic_order": "none"}, "run_times": {"this_property": ["Our DFT code, r²SCAN+rVV10 single point with Bader charges (12 atoms, 108 k-points): 17 s on 16 vCPUs (Intel Xeon)."]}}